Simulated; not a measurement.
{"formula": "Cm2B4O9", "space_group": "P-1", "property": "magnetic ordering temperature, exchange couplings and magnons", "method": {"name": "r²SCAN fit to collinear orders' energies, with a classical Monte Carlo", "program": "The DFT code and UppASD 6.0.2", "known_error": "Our tests had too few crystals with such spins to give its error."}, "notes": ["These values belong to the calculated collinear order, which may well not be the real one, and another order would have others.", "The couplings are from the energies of collinear orders, with the relaxed crystal held. 24 runs were made, in cells of up to 60 atoms. The k-meshes have 16 to 36 points.", "The Curie–Weiss temperature is much rougher than an ordering temperature, and can have the wrong sign where couplings compete.", "With the same couplings, quantum spins S would have mean-field and Curie–Weiss temperatures (S + 1)/S times as large as these classical ones.", "An element's sites are numbered as they come in the structure.", "The remaining notes are on the crystal's structure and ground state.", "Nearly all the compounds of Cm from which the hull is built are copies of like elements' compounds, so a missing competing phase is likelier than usual.", "The gap in r²SCAN is typically 20 to 30% too narrow, by our tests.", "With spin–orbit coupling a gap in r²SCAN is usually too narrow, so it needn't be nearer the real one than the gap without.", "r²SCAN can choose the wrong magnetic order, or give one to a crystal that really has none."], "structure": {"cell": {"a": 6.265, "b": 6.579, "c": 7.597, "alpha": 101.99, "beta": 96.92, "gamma": 102.57}, "sites": [["Cm", "2i", 0.046, 0.0921, 0.2835], ["Cm", "2i", 0.386, 0.6777, 0.3573], ["B", "2i", 0.1273, 0.3573, 0.6549], ["B", "2i", 0.162, 0.6749, 0.9249], ["B", "2i", 0.2273, 0.3348, 0.9808], ["B", "2i", 0.4946, 0.1518, 0.1856], ["O", "2i", 0.0057, 0.7801, 0.0158], ["O", "2i", 0.0442, 0.5346, 0.7494], ["O", "2i", 0.0733, 0.8133, 0.4389], ["O", "2i", 0.2597, 0.2657, 0.7928], ["O", "2i", 0.2714, 0.5658, 0.0367], ["O", "2i", 0.277, 0.4061, 0.5277], ["O", "2i", 0.315, 0.8585, 0.8824], ["O", "2i", 0.3587, 0.2802, 0.1362], ["O", "2i", 0.4361, 0.0519, 0.3198]], "relaxed_in": "r²SCAN", "starting_structure": "a guess, made by putting other elements into another crystal's structure, with its cell estimated from like compounds, by learned potentials and a fit to DFT's volumes"}, "values": {"neel_temperature_K": null}, "ground_state": {"method": "r²SCAN", "program": "dft", "energy_above_hull_meV_per_atom": 2, "magnetic_order": "antiferromagnetic"}, "notes_on_the_results": {"notes": ["Because of the f moments of Cm, none of the figures below is given as a value.", "They are fitted to E = −Σ J e·e over pairs of unit vectors, so a positive J favours parallel spins. There are 16 couplings, out to 6.3 Å, which take in those of longer bonds. Of the couplings, 3 are too small to tell from none, and taken as none. The fit has no separate term for one bond within that reach, at 6.26 Å, so its coupling is either missing or taken in by others. The fit misses the energies by 0.01 meV per spin, where those energies span 6.2 meV per spin. The spins are Cm1 7.0 and Cm2 7.0 μB, by the orders' net moments. Spin–orbit coupling is left out, and the functional describes the f moments of Cm badly, so what follows may be far from the truth.", "The chief couplings in meV, each with the first atom's number of such neighbours and how their spins lie: Cm1–Cm1 −3.21 (1 at 3.80 Å, opposed), −0.56 (1 at 4.16 Å, opposed), −0.03 (2 at 6.26 Å, parallel); Cm1–Cm2 −1.14 (1 at 3.86 Å, opposed), −1.35 (1 at 3.89 Å, opposed), −1.14 (1 at 4.00 Å, parallel), −0.89 (1 at 4.35 Å, parallel), −0.23 (1 at 4.60 Å, opposed), −0.08 (1 at 5.92 Å, parallel), +0.01 (1 at 6.23 Å, opposed); Cm2–Cm2 −2.26 (1 at 3.88 Å, opposed), −0.99 (1 at 4.19 Å, opposed), −0.05 (1 at 5.77 Å, opposed).", "All of one atom's couplings add up to: Cm1 +4.30, Cm2 +3.88 meV. In such a sum each counts as positive where it favours this order. In the model, parallel spins lie 6.2 meV per spin above this order, with the structure held.", "Cooled in UppASD, the model ends in a spiral or canted state, 0.09 meV per spin below this order. That gain is 4.2% of the cooled state's energy. In that state the Cm1–Cm2 pairs at 4.00 Å that are parallel in this order have a mean cosine of +0.13, and the Cm1–Cm2 pairs at 4.35 Å that are parallel in this order have a mean cosine of +0.11.", "In a classical Monte Carlo (UppASD) the cooled state orders at 4.2 K, against 18 K in mean field. That state isn't the collinear order that was calculated. The Curie–Weiss temperature is −32 K for these classical spins."]}, "run_times": {"this_property": ["r²SCAN single point, 24 runs (spin-polarised): from 13 s (30 atoms, 36 k-points) to 2.2 min (60 atoms, 18 k-points) on 16 vCPUs, summing to 23 min.", "UppASD, classical Heisenberg Monte Carlo temperature scan with the model's ground state (4 spins and 21 couplings per cell, supercells of some thousands of spins): 43 s on 16 vCPUs (Intel Xeon).", "Together these used 6.3 vCPU-hours."]}}